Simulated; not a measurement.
{"material": "I4₁/a SrMoO₄(101) on P6₃mc BeO(10-10)", "family": "junctions of semiconductors and insulators", "design": {"substrate": "BeO", "film": "SrMoO4", "fit": 1}, "method": "One abrupt interface between two stoichiometric slabs in vacuum, at 0 K, with the film strained to the substrate. Indices are on the axes of each space group's standard setting. Each crystal was relaxed beforehand in r²SCAN+rVV10 in VASP. The learned potential PET-MAD ranked its faces and endings, and with D3 chose the arrangement, and but for magnetic metals and some other magnets set the film's thinning and inner displacements and each slab's far face, which DFT holds as they are. r²SCAN+rVV10 in our DFT code (PAW, 480 eV, dipole correction) relaxed up to 6 Å on each side of the interface, and the same atoms of each slab alone, for up to three pairs of endings. The values are those of the pair with the highest work of separation less the cost of its two cuts, which is the potential's less what the bare slabs gain in DFT. Band edges are those of the unstrained bulk crystals in HSE06, plus any spin–orbit shift from r²SCAN in VASP, lined up by the atoms' potentials in each slab's middle, and followed to the interface along any field there.", "check_against_measurements": {"summary": "The valence offsets were compared with published measurements on 103 pairs, whatever face was measured, and the conduction offsets on 40, many of them derived from measured gaps. They were 0.91 and 0.93 eV off (root mean square). Half of the valence offsets were within 0.38 eV, but 19 missed by over 1 eV, and the worst by 3.9 eV. Sorted afterwards, those with a face that is said to be made neutral by a partly filled plane, or with a warning of a field, did no better than predicting no change, and those with a gap of over 6 eV were about 1.2 eV off. The work and the dipole are unchecked. About a fifth of the library was added after this comparison: most of its magnets, ordered alloys and semimetals, every crystal of over 24 atoms, and those with Pr, Nd or a noble gas.", "properties": {"valence offset": {"bar": "missed, with a mean error in a change of 0.92 eV, against a bar of 0.35 and 1.76 for predicting no change", "least_change_taken_as_resolved": "0.95 eV"}, "conduction offset": {"bar": "missed, with a mean error in a change of 0.70 eV, against a bar of 0.35 and 1.42 for predicting no change", "least_change_taken_as_resolved": "0.95 eV"}}}, "known_limit": "Our DFT code often warns that a k-mesh, which is shifted off Γ, lacks the crystal's symmetry. For 107 bulk crystals with that warning, the HSE06 gaps were within 0.1 eV of VASP's. Its effect on the slabs is untested.", "warnings": ["Nothing tests how far the two crystals would react in time, or whether this interface could be grown. Other faces, endings or oxygen contents can give very different values."], "substrate": {"formula": "BeO", "space_group": "P6_3mc", "lattice_lengths_A": [2.689, 2.689, 4.366], "face": "(10-10)", "cells_in_the_ending": 1, "outer_planes_before_relaxing": "BeO, BeO at 0.8 Å, BeO at 2.3 Å", "on_the_relaxed_bare_face": "each element's outermost atom lies at a depth of 0.0 Å for O and 0.2 Å for Be", "hse06_gap_eV": 9.59, "r2scan_rvv10_gap_without_spin_orbit_coupling_eV": 8.51, "spin_orbit_coupling_included": false, "bare_ionisation_energy_eV": 8.48, "bare_electron_affinity_eV": -1.11}, "film": {"formula": "SrMoO4", "space_group": "I4_1/a", "lattice_lengths_A": [5.392, 5.392, 11.893], "face": "(101)", "cells_in_the_ending": 1, "outer_planes_before_relaxing": "SrO, O at 0.5 Å, O at 0.9 Å, MoO at 1.4 Å", "on_the_relaxed_bare_face": "each element's outermost atom lies at a depth of 0.0 Å for O, 0.3 Å for Sr and 1.1 Å for Mo", "note": "The lattice lengths are the unstrained crystal's, and the bare levels the strained film's.", "hse06_gap_eV": 5.18, "r2scan_rvv10_gap_without_spin_orbit_coupling_eV": 4.1, "spin_orbit_coupling_included": true, "bare_ionisation_energy_eV": 6.71, "bare_electron_affinity_eV": 1.53}, "fit": "2 cells of SrMoO₄(101) on 6 of BeO(10-10), with [010] along [1-210], in 70.4 Å² and 264 atoms; the film is strained by +0.3% and −0.3% in the plane and +0.3% along its normal", "values": {"valence_offset_eV": 0.35, "conduction_offset_eV": -4.06, "work_of_separation_J_per_m2": 0.68, "shortest_distance_across_A": 1.66, "interface_dipole_eV": -1.42, "alignment": "straddling (type I), with the lower conduction edge in SrMoO₄ and the higher valence edge in SrMoO₄"}, "standard_errors": {}, "definitions": {"valence_offset_eV": "The film's valence edge less the substrate's.", "conduction_offset_eV": "The film's conduction edge less the substrate's.", "work_of_separation_J_per_m2": "The energy to part the interface into two relaxed slabs, with the film still strained.", "shortest_distance_across_A": "The shortest distance between an atom of the substrate and one of the film.", "interface_dipole_eV": "How far joining raises the film's levels against the substrate's, from where a common vacuum level puts them."}, "search": ["the learned potential PET-MAD, with D3's dispersion, relaxed 32 placings, and has a work of separation of 0.78 J/m² for this one", "BeO ends, before relaxing and in one cell of its face, in BeO, BeO at 0.8 Å, BeO at 2.3 Å", "SrMoO₄ ends, before relaxing and in one cell of its face, in SrO, O at 0.5 Å, O at 0.9 Å, MoO at 1.4 Å"], "other_endings": [], "bonding": "shortest distance across 1.66 Å (O–Be, the film's atom first); contacts within 1.17 times their covalent radii and 0.7 Å of both atoms' shortest: O–Be 2.8 per nm² at 1.66–1.74 Å, Sr–O 7.1 per nm² at 2.52–2.94 Å, Sr–Be 7.1 per nm² at 2.93–3.14 Å", "structure": {"cell_A": [[5.377, 0.0, 0.0], [0.0, 13.099, 0.0], [0.0, 0.0, 50.4]], "symbols": "Be O Be O Be O Be O Be O Be O Be O Be O Be O Be O Be O Be O Be O Be O Be O Be O Be O Be O Be O Be O Be O Be O Be O Be O Be O Be O Be O Be O Be O Be O Be O Be O Be O Be O Be O Be O Be O Be O Be O Be O Be O Be O Be O Be O Be O Be O Be O Be O Be O Be O Be O Be O Be O Be O Be O Be O Be O Be O Be O Be O Be O Be O Be O Be O Be O Be O Be O Be O Be O Be O Be O Be O Be O Be O Be O Be O Be O Be O Be O Be O Be O Be O Be O Be O Sr O O O Mo O O Mo O O O Sr Sr O O O Mo O O Mo O O O Sr Sr O O O Mo O O Mo O O O Sr Sr O O O Mo O O Mo O O O Sr Sr O O O Mo O O Mo O O O Sr Sr O O O Mo O O Mo O O O Sr Sr O O O Mo O O Mo O O O Sr Sr O O O Mo O O Mo O O O Sr", "substrate_atoms": 168, "positions_from_the_learned_potential_A": [[2.69, 4.23, 7.86], [2.69, 2.74, 7.64], [1.34, 2.2, 8.28], [1.34, 0.54, 8.34], [1.34, 4.35, 9.96], [1.34, 2.72, 9.93], [2.69, 2.19, 10.69], [2.69, 0.54, 10.69], [2.69, 4.37, 12.25], [2.69, 2.72, 12.25], [1.34, 2.18, 13.02], [1.34, 0.53, 13.02], [1.34, 4.37, 14.58], [1.34, 2.72, 14.58], [2.69, 2.18, 15.35], [2.69, 0.53, 15.35], [2.69, 4.37, 16.9], [2.69, 2.72, 16.9], [1.34, 2.18, 17.68], [1.34, 0.53, 17.68], [1.35, 4.37, 19.25], [1.33, 2.73, 19.26], [5.35, 2.18, 19.99], [0.01, 0.55, 19.95], [2.67, 4.37, 21.69], [2.68, 2.7, 21.59], [1.34, 2.0, 21.96], [1.35, 0.54, 22.22], [2.69, 8.59, 7.86], [2.69, 7.11, 7.64], [1.34, 6.56, 8.28], [1.34, 4.9, 8.34], [1.34, 8.72, 9.96], [1.34, 7.09, 9.93], [2.69, 6.56, 10.69], [2.69, 4.9, 10.69], [2.69, 8.73, 12.25], [2.69, 7.08, 12.25], [1.34, 6.55, 13.02], [1.34, 4.9, 13.02], [1.34, 8.73, 14.58], [1.34, 7.08, 14.58], [2.69, 6.55, 15.35], [2.69, 4.9, 15.35], [2.69, 8.73, 16.9], [2.69, 7.08, 16.9], [1.34, 6.55, 17.68], [1.34, 4.9, 17.68], [1.34, 8.72, 19.23], [1.35, 7.08, 19.25], [0.02, 6.55, 20.03], [0.0, 4.91, 20.02], [2.69, 8.74, 21.59], [2.69, 7.1, 21.64], [1.35, 6.52, 22.48], [1.32, 4.93, 22.37], [2.69, 12.96, 7.86], [2.69, 11.48, 7.64], [1.34, 10.93, 8.28], [1.34, 9.27, 8.34], [1.34, 13.08, 9.96], [1.34, 11.45, 9.93], [2.69, 10.93, 10.69], [2.69, 9.27, 10.69], [2.69, 13.1, 12.25], [2.69, 11.45, 12.25], [1.34, 10.92, 13.02], [1.34, 9.27, 13.02], [1.34, 13.1, 14.58], [1.34, 11.45, 14.58], [2.69, 10.92, 15.35], [2.69, 9.27, 15.35], [2.69, 13.1, 16.9], [2.69, 11.45, 16.9], [1.34, 10.92, 17.68], [1.34, 9.27, 17.68], [1.35, 0.02, 19.21], [1.35, 11.45, 19.21], [0.01, 10.89, 19.91], [0.01, 9.26, 20.01], [2.69, 13.1, 21.54], [2.69, 11.44, 21.5], [1.34, 10.83, 21.97], [1.38, 9.36, 22.31], [5.38, 4.23, 7.86], [5.38, 2.74, 7.64], [4.03, 2.2, 8.28], [4.03, 0.54, 8.34], [4.03, 4.35, 9.96], [4.03, 2.72, 9.93], [5.38, 2.19, 10.69], [5.38, 0.54, 10.69], [5.38, 4.37, 12.25], [5.38, 2.72, 12.25], [4.03, 2.18, 13.02], [4.03, 0.53, 13.02], [4.03, 4.37, 14.58], [4.03, 2.72, 14.58], [5.38, 2.18, 15.35], [5.38, 0.53, 15.35], [5.38, 4.37, 16.9], [5.38, 2.72, 16.9], [4.03, 2.18, 17.68], [4.03, 0.53, 17.68], [4.02, 4.38, 19.25], [4.03, 2.73, 19.24], [2.7, 2.18, 19.99], [2.68, 0.54, 19.94], [0.0, 4.4, 21.6], [5.35, 2.71, 21.68], [3.94, 1.95, 22.38], [4.03, 0.44, 22.13], [5.38, 8.59, 7.86], [5.38, 7.11, 7.64], [4.03, 6.56, 8.28], [4.03, 4.9, 8.34], [4.03, 8.72, 9.96], [4.03, 7.09, 9.93], [5.38, 6.56, 10.69], [5.38, 4.9, 10.69], [5.38, 8.73, 12.25], [5.38, 7.08, 12.25], [4.03, 6.55, 13.02], [4.03, 4.9, 13.02], [4.03, 8.73, 14.58], [4.03, 7.08, 14.58], [5.38, 6.55, 15.35], [5.38, 4.9, 15.35], [5.38, 8.73, 16.9], [5.38, 7.08, 16.9], [4.03, 6.55, 17.68], [4.03, 4.9, 17.68], [4.04, 8.72, 19.23], [4.03, 7.08, 19.26], [2.67, 6.53, 20.03], [2.68, 4.91, 20.03], [0.02, 8.75, 21.67], [5.38, 7.11, 21.65], [4.03, 6.41, 22.09], [4.04, 4.91, 22.32], [5.38, 12.96, 7.86], [5.38, 11.48, 7.64], [4.03, 10.93, 8.28], [4.03, 9.27, 8.34], [4.03, 13.08, 9.96], [4.03, 11.45, 9.93], [5.38, 10.93, 10.69], [5.38, 9.27, 10.69], [5.38, 13.1, 12.25], [5.38, 11.45, 12.25], [4.03, 10.92, 13.02], [4.03, 9.27, 13.02], [4.03, 13.1, 14.58], [4.03, 11.45, 14.58], [5.38, 10.92, 15.35], [5.38, 9.27, 15.35], [5.38, 13.1, 16.9], [5.38, 11.45, 16.9], [4.03, 10.92, 17.68], [4.03, 9.27, 17.68], [4.03, 0.02, 19.22], [4.04, 11.45, 19.21], [2.69, 10.9, 19.91], [2.69, 9.26, 19.99], [0.01, 0.01, 21.55], [0.02, 11.45, 21.49], [4.06, 10.85, 21.94], [4.03, 9.36, 22.31], [0.36, 8.32, 42.46], [4.63, 3.68, 42.76], [0.91, 5.97, 42.38], [3.66, 7.02, 41.85], [0.31, 4.51, 41.62], [1.7, 3.43, 41.3], [1.72, 8.49, 40.47], [3.0, 7.27, 40.25], [4.87, 4.89, 40.07], [2.23, 5.85, 39.51], [4.32, 7.84, 39.21], [2.98, 3.47, 39.04], [0.3, 6.15, 37.82], [1.71, 8.3, 37.69], [1.05, 3.72, 37.36], [3.74, 4.68, 36.93], [2.98, 8.87, 36.59], [4.27, 7.68, 36.3], [1.7, 6.22, 35.65], [2.99, 5.03, 35.36], [2.22, 9.22, 35.02], [2.22, 3.63, 34.6], [4.26, 5.59, 34.26], [0.29, 7.75, 34.13], [0.3, 3.91, 32.9], [1.71, 6.06, 32.76], [3.74, 8.03, 32.43], [1.06, 9.0, 32.01], [2.98, 6.63, 31.66], [4.27, 5.45, 31.38], [1.7, 3.98, 30.73], [0.3, 9.35, 30.44], [2.22, 6.98, 30.09], [4.91, 7.94, 29.67], [4.28, 3.36, 29.38], [0.31, 5.51, 29.21], [2.99, 8.24, 28.03], [1.74, 3.76, 27.92], [3.68, 5.87, 27.71], [1.08, 6.83, 27.08], [2.98, 4.47, 26.86], [1.51, 9.61, 26.5], [4.43, 8.31, 25.71], [0.28, 7.04, 25.52], [2.11, 4.82, 25.38], [4.69, 5.66, 25.13], [1.34, 7.28, 24.07], [2.86, 9.72, 24.48], [3.05, 1.77, 42.46], [1.94, 10.23, 42.76], [3.6, 12.52, 42.38], [0.97, 0.47, 41.85], [2.99, 11.06, 41.62], [4.39, 9.98, 41.3], [4.41, 1.94, 40.47], [0.31, 0.72, 40.25], [2.18, 11.44, 40.07], [4.92, 12.4, 39.51], [1.63, 1.29, 39.21], [0.3, 10.02, 39.04], [2.99, 12.7, 37.82], [4.39, 1.75, 37.69], [3.74, 10.27, 37.36], [1.06, 11.23, 36.93], [0.29, 2.32, 36.59], [1.58, 1.13, 36.3], [4.39, 12.77, 35.65], [0.3, 11.58, 35.36], [4.91, 2.67, 35.02], [4.91, 10.18, 34.6], [1.57, 12.14, 34.26], [2.98, 1.2, 34.13], [2.99, 10.46, 32.9], [4.39, 12.61, 32.76], [1.05, 1.48, 32.43], [3.74, 2.45, 32.01], [0.29, 0.08, 31.66], [1.58, 12.0, 31.38], [4.39, 10.53, 30.73], [2.99, 2.8, 30.44], [4.91, 0.43, 30.09], [2.22, 1.4, 29.67], [1.55, 9.95, 29.34], [2.96, 12.09, 29.16], [0.28, 1.69, 27.93], [4.27, 10.42, 27.74], [1.02, 12.32, 27.43], [3.71, 0.48, 26.69], [0.27, 10.89, 26.69], [4.27, 3.3, 26.54], [1.36, 1.59, 25.54], [2.87, 0.75, 25.16], [5.05, 11.15, 25.08], [2.53, 12.27, 24.51], [3.73, 1.96, 24.05], [0.23, 3.61, 24.38]], "relaxed_positions_A": [[2.69, 4.23, 7.86], [2.69, 2.74, 7.64], [1.34, 2.2, 8.28], [1.34, 0.54, 8.34], [1.34, 4.35, 9.96], [1.34, 2.72, 9.93], [2.69, 2.19, 10.69], [2.69, 0.54, 10.69], [2.69, 4.37, 12.25], [2.69, 2.72, 12.25], [1.34, 2.18, 13.02], [1.34, 0.53, 13.02], [1.34, 4.37, 14.58], [1.34, 2.72, 14.58], [2.69, 2.18, 15.35], [2.69, 0.53, 15.35], [2.69, 4.37, 16.9], [2.69, 2.72, 16.9], [1.34, 2.18, 17.68], [1.34, 0.53, 17.68], [1.35, 4.38, 19.26], [1.33, 2.72, 19.26], [5.35, 2.18, 20.0], [0.01, 0.55, 19.95], [2.67, 4.37, 21.71], [2.68, 2.7, 21.6], [1.34, 2.0, 21.98], [1.35, 0.53, 22.23], [2.69, 8.59, 7.86], [2.69, 7.11, 7.64], [1.34, 6.56, 8.28], [1.34, 4.9, 8.34], [1.34, 8.72, 9.96], [1.34, 7.09, 9.93], [2.69, 6.56, 10.69], [2.69, 4.9, 10.69], [2.69, 8.73, 12.25], [2.69, 7.08, 12.25], [1.34, 6.55, 13.02], [1.34, 4.9, 13.02], [1.34, 8.73, 14.58], [1.34, 7.08, 14.58], [2.69, 6.55, 15.35], [2.69, 4.9, 15.35], [2.69, 8.73, 16.9], [2.69, 7.08, 16.9], [1.34, 6.55, 17.68], [1.34, 4.9, 17.68], [1.34, 8.72, 19.24], [1.34, 7.08, 19.25], [0.02, 6.55, 20.04], [0.0, 4.91, 20.02], [2.7, 8.74, 21.61], [2.69, 7.1, 21.65], [1.35, 6.52, 22.51], [1.32, 4.92, 22.39], [2.69, 12.96, 7.86], [2.69, 11.48, 7.64], [1.34, 10.93, 8.28], [1.34, 9.27, 8.34], [1.34, 13.08, 9.96], [1.34, 11.45, 9.93], [2.69, 10.93, 10.69], [2.69, 9.27, 10.69], [2.69, 13.1, 12.25], [2.69, 11.45, 12.25], [1.34, 10.92, 13.02], [1.34, 9.27, 13.02], [1.34, 13.1, 14.58], [1.34, 11.45, 14.58], [2.69, 10.92, 15.35], [2.69, 9.27, 15.35], [2.69, 13.1, 16.9], [2.69, 11.45, 16.9], [1.34, 10.92, 17.68], [1.34, 9.27, 17.68], [1.35, 0.02, 19.22], [1.35, 11.45, 19.21], [0.01, 10.89, 19.92], [0.01, 9.26, 20.01], [2.69, 13.09, 21.56], [2.69, 11.44, 21.51], [1.34, 10.84, 22.0], [1.38, 9.37, 22.32], [5.38, 4.23, 7.86], [5.38, 2.74, 7.64], [4.03, 2.2, 8.28], [4.03, 0.54, 8.34], [4.03, 4.35, 9.96], [4.03, 2.72, 9.93], [5.38, 2.19, 10.69], [5.38, 0.54, 10.69], [5.38, 4.37, 12.25], [5.38, 2.72, 12.25], [4.03, 2.18, 13.02], [4.03, 0.53, 13.02], [4.03, 4.37, 14.58], [4.03, 2.72, 14.58], [5.38, 2.18, 15.35], [5.38, 0.53, 15.35], [5.38, 4.37, 16.9], [5.38, 2.72, 16.9], [4.03, 2.18, 17.68], [4.03, 0.53, 17.68], [4.02, 4.39, 19.26], [4.03, 2.73, 19.24], [2.7, 2.18, 20.0], [2.68, 0.54, 19.95], [0.0, 4.4, 21.62], [5.35, 2.7, 21.69], [3.94, 1.94, 22.41], [4.03, 0.44, 22.14], [5.38, 8.59, 7.86], [5.38, 7.11, 7.64], [4.03, 6.56, 8.28], [4.03, 4.9, 8.34], [4.03, 8.72, 9.96], [4.03, 7.09, 9.93], [5.38, 6.56, 10.69], [5.38, 4.9, 10.69], [5.38, 8.73, 12.25], [5.38, 7.08, 12.25], [4.03, 6.55, 13.02], [4.03, 4.9, 13.02], [4.03, 8.73, 14.58], [4.03, 7.08, 14.58], [5.38, 6.55, 15.35], [5.38, 4.9, 15.35], [5.38, 8.73, 16.9], [5.38, 7.08, 16.9], [4.03, 6.55, 17.68], [4.03, 4.9, 17.68], [4.04, 8.72, 19.25], [4.03, 7.07, 19.26], [2.67, 6.53, 20.04], [2.68, 4.91, 20.03], [0.02, 8.75, 21.7], [5.38, 7.11, 21.66], [4.03, 6.41, 22.12], [4.04, 4.91, 22.33], [5.38, 12.96, 7.86], [5.38, 11.48, 7.64], [4.03, 10.93, 8.28], [4.03, 9.27, 8.34], [4.03, 13.08, 9.96], [4.03, 11.45, 9.93], [5.38, 10.93, 10.69], [5.38, 9.27, 10.69], [5.38, 13.1, 12.25], [5.38, 11.45, 12.25], [4.03, 10.92, 13.02], [4.03, 9.27, 13.02], [4.03, 13.1, 14.58], [4.03, 11.45, 14.58], [5.38, 10.92, 15.35], [5.38, 9.27, 15.35], [5.38, 13.1, 16.9], [5.38, 11.45, 16.9], [4.03, 10.92, 17.68], [4.03, 9.27, 17.68], [4.03, 0.02, 19.23], [4.04, 11.45, 19.22], [2.69, 10.89, 19.92], [2.7, 9.26, 20.0], [0.0, 0.01, 21.57], [0.02, 11.45, 21.49], [4.06, 10.85, 21.97], [4.03, 9.36, 22.32], [0.35, 8.33, 42.44], [4.62, 3.69, 42.74], [0.91, 5.97, 42.36], [3.65, 7.03, 41.83], [0.3, 4.51, 41.6], [1.69, 3.43, 41.28], [1.71, 8.5, 40.45], [2.99, 7.27, 40.23], [4.86, 4.89, 40.05], [2.22, 5.86, 39.49], [4.31, 7.84, 39.19], [2.98, 3.48, 39.02], [0.29, 6.15, 37.8], [1.7, 8.3, 37.67], [1.04, 3.72, 37.34], [3.74, 4.69, 36.91], [2.97, 8.87, 36.57], [4.26, 7.69, 36.28], [1.69, 6.22, 35.63], [2.98, 5.04, 35.34], [2.21, 9.22, 35.0], [2.21, 3.63, 34.58], [4.26, 5.6, 34.24], [0.29, 7.75, 34.11], [0.29, 3.92, 32.88], [1.7, 6.07, 32.74], [3.73, 8.04, 32.41], [1.05, 9.0, 31.99], [2.97, 6.64, 31.64], [4.26, 5.46, 31.36], [1.69, 3.99, 30.71], [0.29, 9.35, 30.42], [2.21, 6.99, 30.07], [4.9, 7.95, 29.65], [4.27, 3.37, 29.35], [0.3, 5.51, 29.21], [2.99, 8.24, 28.02], [1.72, 3.76, 27.89], [3.68, 5.86, 27.71], [1.07, 6.84, 27.08], [2.98, 4.46, 26.85], [1.5, 9.6, 26.49], [4.41, 8.3, 25.7], [0.27, 7.03, 25.51], [2.12, 4.83, 25.37], [4.7, 5.65, 25.14], [1.33, 7.29, 24.07], [2.88, 9.77, 24.52], [3.04, 1.78, 42.44], [1.93, 10.24, 42.74], [3.6, 12.52, 42.36], [0.96, 0.48, 41.83], [2.99, 11.06, 41.6], [4.38, 9.98, 41.28], [4.4, 1.95, 40.45], [0.3, 0.73, 40.23], [2.17, 11.44, 40.05], [4.91, 12.41, 39.49], [1.62, 1.29, 39.19], [0.29, 10.03, 39.02], [2.98, 12.7, 37.8], [4.39, 1.75, 37.67], [3.73, 10.27, 37.34], [1.05, 11.24, 36.91], [0.28, 2.32, 36.57], [1.57, 1.14, 36.28], [4.38, 12.77, 35.63], [0.29, 11.59, 35.34], [4.9, 2.67, 35.0], [4.9, 10.18, 34.58], [1.57, 12.15, 34.24], [2.97, 1.2, 34.11], [2.98, 10.47, 32.88], [4.39, 12.62, 32.74], [1.04, 1.49, 32.41], [3.74, 2.45, 31.99], [0.28, 0.09, 31.64], [1.57, 12.01, 31.36], [4.38, 10.54, 30.71], [2.98, 2.8, 30.42], [4.9, 0.44, 30.07], [2.21, 1.4, 29.65], [1.53, 9.96, 29.31], [2.95, 12.1, 29.15], [0.27, 1.68, 27.91], [4.25, 10.43, 27.7], [1.02, 12.31, 27.42], [3.72, 0.47, 26.72], [0.26, 10.89, 26.69], [4.24, 3.26, 26.52], [1.37, 1.6, 25.57], [2.89, 0.78, 25.19], [5.06, 11.17, 25.07], [2.53, 12.3, 24.52], [3.74, 1.96, 24.06], [0.25, 3.58, 24.42]], "largest_force_eV_per_A": 0.062}, "run_times": ["structure search with the learned potential PET-MAD and D3 (264 atoms): 777 s on 16 vCPUs (AMD EPYC).", "r²SCAN+rVV10 potentials and edges of a bulk crystal in our DFT code, 2 runs (4 to 12 atoms): 3 to 10 s each on 16 vCPUs (AMD EPYC, Intel Xeon).", "HSE06 band edges of a bulk crystal in our DFT code, 2 runs (4 to 12 atoms): 4 to 11 s each on 16 vCPUs (AMD EPYC).", "r²SCAN+rVV10 relaxation of a slab in our DFT code, 3 runs (96 to 264 atoms): 78 to 939 s each on 16 vCPUs (AMD EPYC, Intel Xeon).", "r²SCAN+rVV10 single point of a slab in our DFT code, 3 runs (96 to 264 atoms): 41 to 314 s each on 16 vCPUs (AMD EPYC, Intel Xeon)."]}